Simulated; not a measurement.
{"material": "amorphous Si₃₇Sr₃₅Al₁₉Ti₉ oxide", "family": "silicate, aluminate and oxynitride glasses", "design": {"Al": 19, "Mg": 0, "Sr": 35, "La": 0, "Y": 0, "Sc": 0, "Ta": 0, "Ti": 9, "nitrogen": 0}, "nominal_atomic_percent": {"Si": 14.48, "Sr": 13.7, "Al": 7.44, "Ti": 3.52, "O": 60.86}, "method": "One small cell of this glass, which a learned potential quenched from the melt. r²SCAN in the DFT code relaxed the atoms without spin, in a cell whose volume the potential had set, and HSE06 was run on the result. A gap lies between a cell's highest filled and lowest empty levels at Γ, so tail and defect states count. The formation energy is from the elements' crystals and O₂ and N₂ molecules, with no correction. The quench is many orders of magnitude faster than any real melt's, and the glass has no hydrogen or pores, so a deposited film may be denser or lighter. This composition may crystallise or unmix when it is really melted.", "check_against_measurements": "None of these values has been checked against measurements.", "atoms_in_the_cell": {"Al": 6, "O": 48, "Si": 11, "Sr": 11, "Ti": 3}, "shows_crystalline_order": false, "formation_energy_ev_per_atom": -3.165, "r2scan_gap_ev": 3.714, "hse06_gap_ev": 5.126, "relaxation": {"converged": true, "steps": 7, "energy_change_ev": -0.126, "largest_force_left_ev_per_angstrom": 0.05}, "structure_from_the_learned_potential": {"cubic_cell_side_angstrom": 10.493, "positions_angstrom": {"Al": [[2.919, 6.974, 8.73], [4.321, 7.574, 6.037], [1.635, 10.336, 10.361], [5.273, 0.016, 7.159], [6.74, 8.836, 9.606], [5.405, 4.889, 4.457]], "O": [[0.757, 6.502, 1.345], [9.764, 3.12, 6.668], [8.061, 3.929, 1.301], [4.796, 9.293, 5.957], [1.482, 7.386, 7.858], [3.543, 7.446, 10.32], [5.824, 9.945, 8.677], [6.609, 3.226, 9.216], [7.193, 7.283, 8.976], [7.531, 4.461, 7.086], [0.752, 5.663, 4.568], [0.785, 3.363, 2.461], [8.727, 8.973, 6.753], [2.104, 2.798, 8.212], [1.372, 0.309, 8.694], [5.448, 3.568, 5.535], [3.33, 10.029, 0.272], [4.517, 3.78, 7.959], [9.246, 0.219, 1.779], [8.318, 9.638, 9.923], [9.376, 1.564, 9.877], [5.993, 5.623, 1.342], [3.08, 2.068, 2.885], [3.389, 3.63, 0.826], [1.605, 1.057, 6.189], [0.836, 0.87, 3.337], [3.998, 4.542, 3.401], [1.416, 1.339, 0.795], [2.766, 7.417, 5.261], [7.224, 1.36, 0.523], [5.384, 6.544, 5.033], [0.502, 8.892, 2.7], [8.393, 7.554, 4.488], [6.483, 1.359, 6.898], [3.901, 8.407, 2.37], [5.601, 3.011, 2.061], [9.279, 4.172, 9.115], [5.742, 8.772, 0.594], [8.956, 7.648, 1.499], [0.362, 8.252, 5.46], [6.955, 4.8, 3.544], [4.339, 7.001, 7.683], [2.704, 5.23, 9.071], [9.312, 10.09, 4.395], [3.826, 0.908, 7.689], [9.762, 5.851, 7.071], [0.572, 8.934, 0.137], [2.361, 4.839, 6.502]], "Si": [[9.159, 4.382, 7.456], [6.629, 4.321, 2.011], [0.032, 7.96, 1.361], [2.952, 4.187, 7.84], [4.099, 8.667, 0.777], [10.144, 10.262, 3.021], [3.985, 3.346, 2.274], [2.242, 1.211, 7.654], [8.548, 0.463, 0.316], [9.298, 8.648, 5.263], [1.522, 1.956, 2.265]], "Sr": [[9.365, 0.798, 7.362], [9.455, 5.535, 2.984], [5.46, 5.612, 9.542], [2.579, 6.457, 2.929], [1.143, 3.254, 5.099], [9.706, 7.719, 8.819], [7.268, 6.884, 6.615], [2.547, 9.813, 4.64], [4.911, 1.455, 10.091], [6.605, 7.643, 2.658], [1.081, 4.019, 10.483]], "Ti": [[8.1, 3.004, 10.152], [1.213, 6.623, 6.048], [6.127, 3.142, 7.116]]}}, "structure_relaxed_by_dft": {"cubic_cell_side_angstrom": 10.493, "positions_angstrom": {"Al": [[2.923, 6.964, 8.721], [4.32, 7.563, 6.038], [1.648, 10.324, 10.376], [5.251, 0.002, 7.157], [6.759, 8.822, 9.592], [5.395, 4.903, 4.482]], "O": [[0.743, 6.494, 1.352], [9.767, 3.117, 6.653], [8.013, 3.985, 1.294], [4.744, 9.296, 5.954], [1.496, 7.361, 7.837], [3.552, 7.453, 10.302], [5.837, 9.914, 8.653], [6.611, 3.222, 9.254], [7.225, 7.278, 8.97], [7.511, 4.433, 7.082], [0.752, 5.654, 4.555], [0.774, 3.356, 2.462], [8.751, 8.986, 6.739], [2.097, 2.809, 8.205], [1.375, 0.316, 8.712], [5.429, 3.541, 5.515], [3.349, 10.023, 0.26], [4.513, 3.792, 7.962], [9.258, 0.205, 1.753], [8.331, 9.646, 9.902], [9.393, 1.577, 9.876], [5.937, 5.67, 1.378], [3.083, 2.056, 2.897], [3.313, 3.703, 0.894], [1.589, 1.052, 6.219], [0.834, 0.865, 3.342], [3.983, 4.52, 3.445], [1.426, 1.326, 0.813], [2.777, 7.4, 5.226], [7.245, 1.36, 0.519], [5.392, 6.563, 5.025], [0.514, 8.885, 2.688], [8.436, 7.542, 4.493], [6.412, 1.379, 6.913], [3.908, 8.391, 2.347], [5.572, 3.05, 2.036], [9.246, 4.13, 9.098], [5.75, 8.786, 0.579], [8.951, 7.658, 1.502], [0.396, 8.271, 5.453], [6.938, 4.812, 3.557], [4.351, 6.98, 7.674], [2.686, 5.222, 9.089], [9.313, 10.072, 4.367], [3.819, 0.898, 7.721], [9.738, 5.838, 7.071], [0.58, 8.919, 0.137], [2.36, 4.856, 6.512]], "Si": [[9.141, 4.37, 7.442], [6.592, 4.366, 2.024], [0.027, 7.952, 1.362], [2.948, 4.199, 7.854], [4.112, 8.658, 0.762], [10.154, 10.253, 3.0], [3.965, 3.357, 2.293], [2.246, 1.22, 7.676], [8.569, 0.471, 0.291], [9.324, 8.651, 5.26], [1.527, 1.954, 2.282]], "Sr": [[9.485, 0.805, 7.391], [9.433, 5.564, 3.02], [5.494, 5.627, 9.552], [2.609, 6.425, 2.872], [1.153, 3.275, 5.116], [9.726, 7.706, 8.811], [7.295, 6.876, 6.608], [2.515, 9.785, 4.65], [4.976, 1.394, 10.09], [6.615, 7.722, 2.667], [1.065, 3.988, 10.479]], "Ti": [[8.076, 3.017, 10.174], [1.239, 6.632, 6.012], [6.09, 3.144, 7.09]]}}, "run_times": ["a learned potential's quench at 7 K/ps in LAMMPS, 4 melts to a run, 4 runs (401 atoms): 2,803 to 3,144 s each on 4 vCPUs (AMD EPYC, Intel Xeon).", "a learned potential's quench of 6 small cells in LAMMPS (82 atoms): 303 s on 4 vCPUs (AMD EPYC).", "r²SCAN relaxation, 6 runs (79 to 82 atoms): 33 to 73 s each on 16 vCPUs (AMD EPYC, Intel Xeon).", "r²SCAN single point, 6 runs (79 to 82 atoms): 6 to 11 s each on 16 vCPUs (AMD EPYC).", "HSE06 single point, 6 runs (79 to 82 atoms): 14 to 29 s each on 16 vCPUs (AMD EPYC, Intel Xeon)."]}